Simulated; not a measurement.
{"property": "nucleation of a metal on a surface: a small cluster, flat against heaped", "metal": "Bi", "atoms": 3, "substrate": "bare β-Si₃N₄(0001)", "series": ["Bi clusters on bare β-Si₃N₄(0001), by the number of atoms", "Clusters of 3 atoms on bare β-Si₃N₄(0001), by the metal", "Clusters of 3 Bi atoms, by the substrate"], "slab": "The slab was cut from the bulk crystal, with five atomic planes. Its lowest layers are held at the bulk's places, and their cut bonds are capped with H. Its top was annealed with the learned potential PET-MAD-S 1.6, and r²SCAN+rVV10 then chose among several forms. Its cell has 123 atoms. This is the cleaved face, whose threefold Si and twofold N atoms have states in the gap. The crystal's own narrow channels run straight through the slab, to its held back. So a structure in which the slab's atoms have moved far can count some of that gain as binding.", "method": "Plane-wave PAW DFT, with a dipole correction, a 2×2 k-mesh and 0.03 eV of Gaussian smearing, from which the energies are extrapolated to none. r²SCAN+rVV10 (cutoff 510 eV) chose the structures. PBEsol (510 eV) and rev-vdW-DF2 (510 eV) relaxed those again wherever they give a value, with no wider search. All are on r²SCAN+rVV10's lattice. In the DFT code each final energy had a search for lower electronic states with collinear spins, which doesn't try every magnetic order. There is no spin–orbit, zero-point or thermal term, and no vibrations were calculated. The free atom is in each method's lowest state, which needn't be the real atom's.", "search": "The learned potentials PET-MAD-S v1.6.0 and PET-OMat-S v1.0.0 (with D3) and a third one relaxed 370 random, grown and altered starts, and any that split or came within 4.3 Å of its periodic image was dropped. r²SCAN+rVV10 at 450 eV on a 1×1 k-mesh shifted off Γ began to relax 11 of their low structures, and went on with 7, of which 2 had the full settings. A potential also chose some of the relaxations' steps, but every structure here ends on DFT's own forces (at most 0.06 eV/Å, or 0.08 in the other relaxed methods).", "definitions": "A cluster is heaped if an atom sits on top of others, or stands over 1.2 Å above one and clearly further from the slab, so an upright one counts. Any other is called flat, and can be tilted, puckered or even three-dimensional. Either may be a saddle. One under which a bond of the slab has parted counts apart, as reacted. Reactions, alloying and defects weren't searched for. But for their difference, the energies are of the lower of flat and heaped, and a positive binding is a gain.", "known_errors": "This method missed our own marks against measurements. In r²SCAN+rVV10, dimers' binding on metals had a median error of 47% (0.09 eV; always guessing the measured median gives 34%), too strong in 6 of 14, with the right sign in 10 of 11 changes over 0.1 eV. Lone atoms' binding, nearly all on metals, had a median error of 26% (0.53 eV; always guessing the measured median gives 15%), too strong in 21 of 26, with the right sign in 48 of 62 changes over 0.1 eV. Whether the flat cluster of six is the lower gave the observed wetting in 50 of 59 pairs, and wrongly said 'wets' in 9 and 'does not wet' in 0, while guessing that metals alone are wetted gets 50. No nitride, silica or passivated face was among these. A search of twice the effort from another seed, on 25 random pairs of this sort, ended over 0.1 eV lower for 8 of 129 structures and as much higher for 1 (by at most 1.2 eV, or 11% of that one's binding against free atoms). It found 6 forms that the first hadn't, and missed 3. With a denser mesh (and a metal one layer thicker) or a wider sheet, the binding per atom of 12 clusters of four against free atoms moved by at most 0.09 eV (2%). Heaped less flat moved by at most 0.11 eV (10% of its mean size), but for one case whose new search missed the lowest heap, by 2.0 eV.", "energies_eV": {"heaped less flat, for the whole cluster (positive if flat is lower)": {"r²SCAN+rVV10": 2.75, "PBEsol": 2.62, "rev-vdW-DF2": 2.57}, "binding per atom, against lone adatoms": {"r²SCAN+rVV10": 0.75, "PBEsol": 0.77, "rev-vdW-DF2": 0.71}, "binding of the last atom, against a lone adatom": {"r²SCAN+rVV10": 1.11, "PBEsol": 1.07, "rev-vdW-DF2": 0.99}, "binding per atom, against free atoms": {"r²SCAN+rVV10": 3.58, "PBEsol": 3.85, "rev-vdW-DF2": 3.75}}, "agreement_on_the_sign": {"heaped less flat, for the whole cluster (positive if flat is lower)": "all 3 methods agree", "binding per atom, against lone adatoms": "all 3 methods agree"}, "structures_in_r²SCAN+rVV10": {"surface_cell_ang": [[13.16, 0.0], [-6.58, 11.4]], "flat": {"shape": "planar", "raised_atoms": 0, "distances_between_neighbours_ang": [3.17, 3.85], "each_atom's_nearest_in_the_slab_ang": ["N 2.21", "N 2.22", "N 2.23"], "heights_over_the_clean_slab's_highest_atom_but_H_ang": [1.49, 1.55, 1.58], "largest_move_of_a_slab_atom_but_H_ang": 0.4, "bader_charge_e": 1.52, "atoms'_Hirshfeld_moments_muB": [0.7, 0.1, 0.0], "moment_of_the_cell_muB": 1.0, "highest_filled_and_lowest_empty_level_on_the_mesh_from_the_vacuum_eV": [-4.31, -3.24], "binding_within_the_cluster_lifted_off_and_frozen_eV": 2.19, "binding_of_that_frozen_cluster_to_the_slab_eV": 8.55, "distance_to_its_periodic_image_ang": 9.5, "atoms_from_its_middle_ang": ["Bi 2.34 0.30 -0.05", "Bi -1.00 -1.73 0.01", "Bi -1.34 1.43 0.04"], "nearest_slab_atoms_ang": ["N 2.04 -0.99 -1.82", "N -2.21 -1.41 -1.83", "N -0.37 2.26 -1.78", "Si -2.82 0.17 -1.78", "Si 1.33 2.11 -1.75", "Si 0.95 -2.29 -1.75", "Si 2.53 -0.19 -3.25", "Si -1.70 -2.25 -3.23", "Si -1.35 2.39 -3.20"]}, "heaped": {"shape": "planar", "raised_atoms": 1, "distances_between_neighbours_ang": [3.07, 3.08], "each_atom's_nearest_in_the_slab_ang": ["N 3.41", "N 2.42, Si 2.64", "N 2.30"], "heights_over_the_clean_slab's_highest_atom_but_H_ang": [3.15, 1.43, 1.45], "largest_move_of_a_slab_atom_but_H_ang": 0.34, "bader_charge_e": 1.03, "atoms'_Hirshfeld_moments_muB": [0.9, 0.0, 0.0], "moment_of_the_cell_muB": 1.0, "highest_filled_and_lowest_empty_level_on_the_mesh_from_the_vacuum_eV": [-5.06, -3.78], "binding_within_the_cluster_lifted_off_and_frozen_eV": 3.18, "binding_of_that_frozen_cluster_to_the_slab_eV": 4.8, "distance_to_its_periodic_image_ang": 9.1, "atoms_from_its_middle_ang": ["Bi -0.65 0.07 1.14", "Bi 0.55 2.31 -0.58", "Bi 0.09 -2.39 -0.56"], "nearest_slab_atoms_ang": ["N 1.26 -1.28 -2.21", "N -1.17 2.83 -2.20", "Si 0.60 0.29 -2.27", "Si -1.89 -1.58 -2.26", "N 3.03 2.48 -2.26", "N -1.11 -4.76 -2.26", "N -1.16 0.05 -2.23", "Si -2.01 1.43 -2.53"]}}, "lone_adatom": {"binding_against_the_free_atom_eV": {"r²SCAN+rVV10": 2.83, "PBEsol": 3.08, "rev-vdW-DF2": 3.04}, "in_r²SCAN+rVV10": {"each_atom's_nearest_in_the_slab_ang": ["N 2.28, N 2.44"], "heights_over_the_clean_slab's_highest_atom_but_H_ang": [1.07], "largest_move_of_a_slab_atom_but_H_ang": 0.38, "bader_charge_e": 0.99, "atoms'_Hirshfeld_moments_muB": [0.0], "moment_of_the_cell_muB": 1.0, "highest_filled_and_lowest_empty_level_on_the_mesh_from_the_vacuum_eV": [-5.02, -3.61]}}, "free_atom's_unpaired_electrons": {"r²SCAN+rVV10": 3.0, "PBEsol": 3.0, "rev-vdW-DF2": 3.0, "HSE06+D3(BJ)": 3.0}, "clean_slab_in_r²SCAN+rVV10": {"band_edges_from_the_vacuum_on_a_3x3_mesh_through_Gamma_eV": [-6.19, -3.34]}, "other_runs": "Those of the lone adatom, the clean slab and the other references are in this pair's record of two atoms, and each smaller cluster's in its own.", "run_times": ["relaxations with a learned potential, and not DFT, 4 runs (126 atoms): 1 to 33 s each on one shared H100.", "search for a cluster's structures on the learned potential PET-MAD-S v1.6.0 (126 atoms): 923 s on 8 vCPUs (AMD EPYC).", "search for a cluster's structures on the learned potential PET-OMat-S v1.0.0 (126 atoms): 380 s on 8 vCPUs (Intel Xeon).", "r²SCAN+rVV10 points of a first look at a cluster, in the DFT code, 5 runs (126 atoms): 11 to 24 s each on one H100.", "r²SCAN+rVV10 points of a first look at a cluster (first steps chosen on PET-MAD-S v1.6.0, corrected to them), in the DFT code, 2 runs (126 atoms): 26 to 31 s each on one H100.", "r²SCAN+rVV10 points of a first look at a cluster (first steps chosen on PET-OMat-S v1.0.0, corrected to them), in the DFT code, 4 runs (126 atoms): 18 to 22 s each on one H100.", "r²SCAN+rVV10 points that relax a cluster, in the DFT code, 3 runs (126 atoms): 10 to 13 s each on one H100.", "r²SCAN+rVV10 points that relax a cluster (first steps chosen on PET-OMat-S v1.0.0, corrected to them), in the DFT code, 2 runs (126 atoms): 18 to 20 s each on one H100.", "r²SCAN+rVV10 points that relax a cluster (first steps chosen on PET-MAD-S v1.6.0, corrected to them), in the DFT code, 2 runs (126 atoms): 23 to 34 s each on one H100.", "r²SCAN+rVV10 points that relax a cluster, with the search for lower states, in the DFT code (126 atoms): 25 s on one H100.", "r²SCAN+rVV10 points that relax a cluster, with the search for lower states (first steps chosen on PET-OMat-S v1.0.0, corrected to them), in the DFT code (126 atoms): 41 s on one H100.", "PBEsol points that relax a cluster, with the search for lower states, in the DFT code (126 atoms): 18 s on one H100.", "rev-vdW-DF2 points that relax a cluster, with the search for lower states, in the DFT code (126 atoms): 29 s on one H100.", "r²SCAN+rVV10 single points of a cluster lifted off its slab, with the search for lower states, in the DFT code, 2 runs (3 atoms): 12 to 13 s each on one H100.", "PBEsol points that relax a cluster, with the search for lower states (first steps chosen on PET-OMat-S v1.0.0, corrected to them), in the DFT code (126 atoms): 22 s on one H100.", "rev-vdW-DF2 points that relax a cluster, with the search for lower states (first steps chosen on PET-OMat-S v1.0.0, corrected to them), in the DFT code (126 atoms): 26 s on one H100."]}